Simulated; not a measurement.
{"formula": "La2Ga2Ge", "space_group": "Cmcm", "property": "orbital make-up of the electronic states", "method": {"name": "r²SCAN, with Löwdin's projections of the states", "program": "our DFT code", "known_error": "In our tests on 61 crystals, our DFT code and VASP agreed within 0.05 eV on a centre and 1 point on a share nine times in ten, but another choice of orbitals often changes a share by 10 to 60% of itself, and typically moves a centre by 0.1 eV, or by 0.3 for an early metal's d and 0.7 for a metal's p."}, "notes": ["Our DFT code projects the states on free atoms' orbitals, made orthogonal by Löwdin's method, and our own script averages over energy, so counts and shares are approximate.", "A shell's centre is the mean energy of the middle 80% of its filled states, over all its element's atoms, and its marks are the means around their 10% and 90% points. Its count includes its share of the bonds, so a formally empty shell has one too.", "Energies are from the Fermi level, and states are counted down to −12 eV, or −17 for La 5d, Ga 4s, Ga 4p, Ge 4s and Ge 4p. A shell may have gaps between its marks, so its centre is a mean and needn't be a level. Weight in a distant band can pull a mark far out, and the centre too.", "Densities of states are of both spins, and are converged to about 5%, except beside narrow peaks and in dips. Those at the Fermi level are averaged over about 0.1 eV, so beside a steep edge they take in its tail.", "The rest of the states lies in shells that aren't named, such as most elements' outer s, or in no orbital, as between the atoms. Most metals' empty p shells aren't projected on, so their neighbours' counts and shares take in part of that weight.", "The d shell of La is wide enough to take in part of the neighbours' states, so its weight in the filled states and at the Fermi level can be too high.", "The f shell of La is empty in the free atom, so its count is mixed in from other states, and its weight in the filled states and at the Fermi level depends much on the projection.", "The remaining notes are on the crystal's structure and ground state.", "r²SCAN can give a metal moments that are too large, or that the real one lacks, and can choose the wrong order."], "caution": "The crystal's structure or ground state is in some doubt; see the notes after the results.", "structure": {"cell": {"a": 4.233, "b": 26.473, "c": 4.47}, "sites": [["La", "4c", 0, 0.0719, 0.25], ["La", "4c", 0, 0.7034, 0.25], ["Ga", "4c", 0, 0.3841, 0.25], ["Ga", "4c", 0, 0.4777, 0.25], ["Ge", "4c", 0, 0.8282, 0.25]], "relaxed_in": "r²SCAN", "starting_structure": "a guess, made by putting other elements into another crystal's structure, and relaxing or resizing it with learned potentials"}, "values": {"filled_shells": {"La 5d": {"electrons_per_atom": 2.1, "centre_eV": -1.76, "lower_mark_eV": -6.7, "upper_mark_eV": -0.3}, "La 4f": {"electrons_per_atom": 0.1, "centre_eV": -1.48, "lower_mark_eV": -4.8, "upper_mark_eV": -0.2}, "Ga 4s": {"electrons_per_atom": 1.0, "centre_eV": -6.6, "lower_mark_eV": -9.1, "upper_mark_eV": -3.5}, "Ga 4p": {"electrons_per_atom": 2.1, "centre_eV": -2.45, "lower_mark_eV": -7.4, "upper_mark_eV": -0.5}, "Ge 4s": {"electrons_per_atom": 1.3, "centre_eV": -8.38, "lower_mark_eV": -9.4, "upper_mark_eV": -4.9}, "Ge 4p": {"electrons_per_atom": 2.9, "centre_eV": -2.22, "lower_mark_eV": -5.0, "upper_mark_eV": -1.0}}, "states_at_the_fermi_level_per_eV_per_atom": 0.39, "mean_states_per_eV_per_atom_in_ranges_from_the_fermi_level": {"−1.5 to 0 eV": 0.65, "−0.3 to 0 eV": 0.52, "0 to 0.3 eV": 0.39, "0 to 1.5 eV": 0.52}, "shares_at_the_fermi_level_percent": {"La 5d": 61, "Ga 4p": 24, "Ge 4p": 5, "La 4f": 5, "Ga 4s": 1, "the rest": 3}, "states_at_the_fermi_level_per_eV_per_atom_of_its_element": {"La 5d": 0.6, "La 4f": 0.053, "Ga 4s": 0.01, "Ga 4p": 0.23, "Ge 4s": 0.005, "Ge 4p": 0.11}}, "ground_state": {"method": "r²SCAN", "program": "our DFT code", "energy_above_hull_meV_per_atom": 10, "magnetic_order": "antiferromagnetic", "kind_of_order_is_decided_in_this_method": false}, "notes_on_the_results": {"notes": ["Within 1.5 eV of the Fermi level the density of states, per eV and atom and averaged over about 0.1 eV, is highest (1.05) at the upper end of that range. Within 1.5 eV of the Fermi level it is lowest (0.37) at +0.85 eV.", "The remaining notes are on the crystal's structure and ground state.", "The magnetic order is undecided, since the lowest states are too close to rank with confidence."]}, "run_times": {"this_property": ["Our DFT code, r²SCAN single point with density of states (20 atoms, 216 k-points, 720-point k-mesh for the density of states, spin-polarised): 2.8 min on 16 vCPUs (AMD EPYC)."]}}